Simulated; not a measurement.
{"reaction": "W(NH2)Cl5 + NH3 → W(NH2)2Cl4 + HCl", "what": "Protolysis in the gas: the NH2 of NH3 takes the place of Cl on W, and that leaves with its H.", "about": "One reaction of two uncharged molecules in the gas. The first is a precursor for atomic layer or chemical vapour deposition, a fragment of one or the product of its earlier exchanges, and the other a co-reactant, etchant, by-product or radical that it may meet. Such reactions run where doses overlap, and are only analogues of those on a surface. The reaction was listed by rule, so the same pair may react faster in another way, and its molecules may never have been made. Each is taken as a monomer, though some, such as BH3 and many of Al's, dimerise. Formulas show which atoms are joined, and no multiple bonds.", "method": {"program": "PySCF 2.15.1, in Gaussian basis sets with density fitting. Elements beyond Kr have scalar-relativistic core potentials, and lighter ones no relativity.", "search": "The learned potential OrbMol-v2 searched each molecule's shapes, conformers and spins. It sought the path from random guesses with the bonds half made, and by drawing the free molecules together, and followed each saddle down on both sides. Isomers of one complex are taken to interconvert freely.", "structures": "The lowest few forms of each molecule and the lowest path's saddles were relaxed in ωB97X-D3(BJ), in def2-TZVP with def2-SVP on C and H. So were that path's intermediates, and the reactants' complex and the deepest one where the potential binds them by over 34 kJ/mol, in one whole spin. That functional also gave the harmonic vibrations (by finite differences), the dipoles, the Mayer bond orders and the Hirshfeld charges, whose free atoms are spherical, spin-restricted Hartree–Fock ones.", "energies": "Single points on those structures in def2-TZVPD, with no counterpoise correction. ωB97M-V is the main method, and each molecule has the spin that is lowest in it. Open shells are unrestricted, and so is a singlet saddle, pair's complex or molecule with a partly filled d shell, where ωB97X-D3(BJ) finds that lower. Those states were tested for stability only in that functional, from which the others start. The d⁰ molecules of Cr, Ru and Os were tested too, unless a doubt says otherwise, but are taken as open shells only where all four functionals prefer that by 8 kJ/mol or more, since exact exchange favours it. Other singlet molecules are restricted and untested. r²SCAN has no exact exchange, and usually puts barriers too low. Spin–orbit coupling is left out, but for the levels of free O, OH and halogen atoms, which are from separate first-order PBE0 runs in our DFT code.", "CCSD(T)": "On restricted Hartree–Fock orbitals with a frozen core, in def2-TZVPP, plus MP2's change on going to def2-QZVPP. It isn't extrapolated to a complete basis. Transition metals' outer s and p shells, and the d shells of Ga to Br and In to I, are correlated in these valence bases with no counterpoise correction, which overbinds their saddles and complexes (by up to 26 kJ/mol, or 39%, in a few tests in MP2).", "thermal_terms": "Ideal gases at 1 bar, of rigid rotors with unscaled harmonic vibrations, each in one conformer. The entropy of modes under about 100 cm⁻¹ is damped by Grimme's formula. All the methods share these terms.", "rates": "Transition-state theory from the free reactants over each saddle, with Eckart's tunnelling. That is in series with their meeting, as hard spheres 5 Å across, and with the products' parting, by detailed balance with such a meeting (or for a single product, with its falling apart at kT/h). They're forward rates, in the limit of high pressure, with any complex in a steady state. An error of 10 kJ/mol changes one eightfold at 300 °C. The shared entropies' error can be tenfold too, and isn't in the spread."}, "known_errors": ["Against measurements on small molecules, ωB97M-V missed three of our five marks. Its reaction enthalpies are off by 7 kJ/mol on average (8%) in 27 cases with no transition metal, which passed, and by 20 (24%) in 14 with one, which missed. Its 16 rates of abstraction are off threefold on average, which passed. Its 12 other rates are off twentyfold, and their changes between like cases by 106%, which missed. The worst are its only two of transition metals: Ti(NMe2)4 with NH3 is ten million times too slow, for no known reason, and Fe(CO)4 with H2, which changes spin, 20,000 times too fast. Its 20 activation energies are off by 7 kJ/mol (42%), which missed. In that order CCSD(T), which lacks that Ti case, is off by 6%, 16%, elevenfold, eightfold and 21%. Four more cases have no calculated rate. Nearly all the rates are of silanes and germanes, and none is of Mo, W, Ru, Rh or Ir, nor of an exchange between centres, a silylation, an addition to an oxo or a transfer of O.", "In 47 random cases with a rate, most of them small, a separate search from other random starts gave one over ten times higher in 1 (2%), by 300,000 times, and over ten times lower in 2.", "DFT refines only the potential's lowest saddle for a stage, unless that fails. "], "molecules": {"W(NH2)Cl5": {"spin": "singlet", "reacting_bonds": ["W–Cl 2.30 Å, order 1.11"], "charges_e": ["W +0.59"], "dipole_D": 3.7, "symmetry_number": 2}, "NH3": {"spin": "singlet", "reacting_bonds": ["H–N 1.01 Å, order 1.00"], "dipole_D": 1.7, "symmetry_number": 3}, "W(NH2)2Cl4": {"spin": "singlet", "reacting_bonds": ["W–N 1.95 Å, order 1.36"], "charges_e": ["W +0.60"], "dipole_D": 0.01, "symmetry_number": 4}, "HCl": {"spin": "singlet", "reacting_bonds": ["H–Cl 1.28 Å, order 0.99"], "dipole_D": 1.26, "symmetry_number": 1}}, "reaction_enthalpy_at_298_K_kJ_mol": {"ωB97M-V": -11.3, "PW6B95-D3(BJ)": -0.9, "PBE0-D3(BJ)": -1.5, "r²SCAN-D4": 1.1, "CCSD(T)": -17.7, "range": "18.8 kJ/mol, of values near zero", "signs": "too near zero to tell"}, "of_which_zero_point_kJ_mol": -4.8, "reaction_entropy_at_298_K_J_mol_K": -16.2, "ωB97M-V_reaction_free_energy_at_1_bar_kJ_mol": {"100 °C": -5.3, "200 °C": -3.7, "300 °C": -2.3, "400 °C": -0.9}, "paths": [{"whole_spin": "singlet", "tries": 264, "path": "The lowest found. A lower one may exist.", "stages": [{"saddle_between": "the reactants' complex and the products' complex, by descents in DFT", "imaginary_mode_cm-1": "858i", "enthalpy_over_the_free_reactants_at_298_K_kJ_mol": {"ωB97M-V": 30.4, "PW6B95-D3(BJ)": 37.1, "PBE0-D3(BJ)": 24.8, "r²SCAN-D4": 25.4, "CCSD(T)": 35.8, "range": "12.3 kJ/mol, 40% of their mean size", "signs": "agree"}, "of_which_zero_point_kJ_mol": -0.7, "entropy_at_298_K_J_mol_K": -161.9, "parting": ["W–Cl 3.44 Å, order 0.27", "H–N 1.28 Å, order 0.40"], "forming": ["W–N 2.10 Å, order 0.85", "H–Cl 1.54 Å, order 0.56"], "charge_on_the_first_reactants_atoms_e": -0.13, "structure_Å": "W 0.00 0.00 0.00; Cl -1.40 1.53 -0.93; Cl 1.21 1.59 1.29; Cl 0.24 -0.78 -3.35; Cl 1.65 -1.56 0.00; Cl -1.52 -1.63 -0.44; N -0.70 -0.15 1.77; H -1.43 -0.82 1.98; H -0.39 0.39 2.57; N 1.32 0.88 -1.38; H 2.30 0.73 -1.18; H 0.94 0.20 -2.39; H 1.17 1.88 -1.53"}], "lowest_complexes_found": [{"what": "the reactants' complex", "enthalpy_over_the_free_reactants_at_298_K_kJ_mol": {"ωB97M-V": -63.1, "PW6B95-D3(BJ)": -52.3, "PBE0-D3(BJ)": -52.5, "r²SCAN-D4": -43.3, "range": "19.8 kJ/mol, 38% of their mean size", "signs": "agree"}, "entropy_at_298_K_J_mol_K": -157.2, "parting": ["W–Cl 2.43 Å, order 0.91", "H–N 1.02 Å, order 0.93"], "forming": ["W–N 2.28 Å, order 0.55", "H–Cl 2.26 Å, order 0.06"], "charge_on_the_first_reactants_atoms_e": -0.25}]}], "rates": {"°C": [100, 200, 300, 400], "log10_rate_constant_cm3_per_molecule_and_s": {"ωB97M-V": [-18.9, -18.0, -17.3, -16.8], "PW6B95-D3(BJ)": [-19.9, -18.7, -17.9, -17.3], "PBE0-D3(BJ)": [-18.1, -17.3, -16.8, -16.3], "r²SCAN-D4": [-18.2, -17.4, -16.8, -16.4], "CCSD(T)": [-19.7, -18.6, -17.8, -17.2], "range": [1.8, 1.4, 1.1, 1.0]}, "ωB97M-V_log10_chance_per_collision": [-9.7, -8.7, -8.1, -7.6], "ωB97M-V_limited_at_300_°C_by": "a saddle", "ωB97M-V_tunnelling_factor_at_the_highest_saddle": [1.7, 1.4, 1.2, 1.2]}, "run_times": ["search over shapes, conformers and spins, with the learned potential OrbMol-v2, 4 runs (2 to 11 atoms): 10 to 61 s each on 4 vCPUs (AMD EPYC).", "ωB97X-D3(BJ) relaxations and vibrations, and single points in four functionals, in PySCF, 2 runs (9 to 11 atoms): 1,042 to 1,813 s each on 8 vCPUs (AMD EPYC).", "ωB97X-D3(BJ) relaxations and vibrations, and single points in four functionals, in PySCF, 2 runs (2 to 4 atoms): 8 to 16 s each on 4 vCPUs (AMD EPYC).", "search for a reaction's path, with the learned potential OrbMol-v2, 2 runs (13 atoms): 377 to 689 s each on 16 vCPUs (AMD EPYC).", "ωB97X-D3(BJ) saddle search and vibrations, and single points in four functionals, in PySCF (13 atoms): 3,806 s on 16 vCPUs (AMD EPYC).", "ωB97X-D3(BJ) relaxation of a complex, its vibrations, and single points in four functionals, in PySCF (13 atoms): 1,260 s on 16 vCPUs (AMD EPYC).", "CCSD(T) in a triple-zeta basis, and MP2 in that and a quadruple-zeta one, in PySCF (13 atoms): 7,372 s on 32 vCPUs (AMD EPYC).", "CCSD(T) in a triple-zeta basis, and MP2 in that and a quadruple-zeta one, in PySCF, 2 runs (9 to 11 atoms): 2,826 to 4,124 s each on 16 vCPUs (AMD EPYC).", "CCSD(T) in a triple-zeta basis, and MP2 in that and a quadruple-zeta one, in PySCF, 2 runs (2 to 4 atoms): 4 to 8 s each on 4 vCPUs (AMD EPYC)."]}